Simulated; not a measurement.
{"formula": "Gd3Rh2Cd3", "space_group": "P-62m", "property": "plasma frequency and Fermi velocity", "method": {"name": "r²SCAN", "program": "The DFT code and BoltzTraP2 26.3.1", "known_error": "In our tests on 28 metals, its plasma frequencies missed the measured ones by 13% in the median and were mostly too high, most of all in the magnets Fe and FeSn, at 1.7 and 2.6 times the measured."}, "notes": ["BoltzTraP2 interpolated the bands from 247 irreducible k-points. The sums over the Fermi surface are at 300 K, without spin–orbit coupling. The plasma frequency is Drude's, unscreened. All electrons are taken to have one mean free path λ, which isn't calculated. Correlations that make electrons heavier are left out.", "These are the figures of the magnetic order that is given, and can change much with that order.", "The remaining notes are on the crystal's structure and ground state.", "r²SCAN can choose the wrong magnetic order in a metal."], "structure": {"cell": {"a": 7.522, "c": 3.736}, "sites": [["Gd", "3f", 0.4236, 0, 0], ["Rh", "2d", "1/3", "2/3", 0.5], ["Cd", "3g", 0.7707, 0, 0.5]], "relaxed_in": "r²SCAN", "starting_structure": "a guess, made by putting other elements into another crystal's structure, and relaxing or resizing it with learned potentials"}, "values": {"plasma_frequency_eV": 3.38, "rms_fermi_velocity_1e5_m_per_s": 4.38, "resistivity_times_mean_free_path_1e-16_ohm_m2": 21.5, "lowest_plasma_frequency_eV": 3.17, "highest_plasma_frequency_eV": 3.77, "resistivity_times_mean_free_path_along_best_axis_1e-16_ohm_m2": 16.2, "resistivity_times_mean_free_path_along_worst_axis_1e-16_ohm_m2": 25.6, "spin_polarisation_of_current_percent": -13}, "ground_state": {"method": "r²SCAN", "program": "dft", "energy_above_hull_meV_per_atom": 1, "magnetic_order": "ferromagnetic"}, "notes_on_the_results": {"notes": ["The plasma frequency is 3.17 eV in the ab plane and 3.77 along c, with a root mean square of 3.38.", "The resistivity times λ is 25.6 × 10⁻¹⁶ Ω m² in the ab plane and 16.2 along c, with a harmonic mean of 21.5.", "The mean plasma frequency is 2.24 eV for the majority spin and 2.54 eV for the minority spin, which add in squares. In these sums the two spins have 0.26 and 0.26 states per eV and atom, with root-mean-square velocities of 4.08 and 4.65 × 10⁵ m/s. With one relaxation time, the current's spin polarisation is 13%, in favour of the minority spin."]}, "run_times": {"this_property": ["r²SCAN single point with band energies, 5 runs (8 atoms, 686 k-points, spin-polarised): from 37 s (bands at 120 k-points) to 84 s (bands at 49 k-points) on 16 vCPUs (Intel Xeon), summing to 5.5 min.", "BoltzTraP2, band interpolation and Boltzmann transport, 3 runs (8 atoms): from 6 s (13 bands, 49 irreducible k-points) to 9 s (13 bands, 247 irreducible k-points) on 4 vCPUs (AMD EPYC), summing to 22 s.", "Together these used 90 vCPU-minutes."]}}